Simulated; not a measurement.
{"series": "Substitutional V at the 1/2⟨110⟩ 60° dislocation in fcc elements", "what_changes": "the host", "about": "These values are gathered from the members' own records, and the series may have further members that aren't given here. A pair of members is compared in the methods that have both. The methods disagree on it if two put it in opposite orders, each by more than any stated margin, and it's otherwise too close to tell if one is within that margin. Signs are counted likewise. A percentage is null where the mean size is within the margin. Agreement between methods doesn't show that they're right.", "quantities": [{"quantity": "the binding energy at the best place found, in eV (positive for attraction)", "methods_and_checks": ["Plane-wave PAW DFT, on periodic arrays of dislocations 1 to 4 nm apart. PBEsol relaxed the structures, or RPBE those of Fe, Co and Ni, and the other methods are single points. This kind of calculation narrowly missed its check against measurements. r²SCAN gave 9 of 13 bindings within a factor of 1.5 (median error 18%), while H in Al, N in Fe, O in Ta and Ag in Al were 36 to 70% too weak. Differences between like cases had 13 of 16 signs right, but a median error of 53%, where 50% was allowed. That covers only the hosts Al, Fe, Ni, Cu, Ag, Ta and W."], "members": [{"member": "Al", "PBEsol": 0.03, "r²SCAN": 0.02, "RPBE": 0.03}, {"member": "Cu", "PBEsol": 0.12, "RPBE": 0.11}, {"member": "Rh", "PBEsol": 0.15, "r²SCAN": 0.15, "RPBE": 0.12}, {"member": "Ir"}, {"member": "Pt", "note": "Its record lists doubts.", "PBEsol": 0.01, "r²SCAN": 0.0, "RPBE": 0.01}, {"member": "Au", "note": "Its record lists doubts.", "PBEsol": 0.01, "r²SCAN": 0.0, "RPBE": -0.01}]}]}